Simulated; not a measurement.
{"series": "2 N replaced by 3 O, on bare β-Si₃N₄(10-10)", "what_changes": "the coverage", "about": "These values are gathered from the members' own records, and the series may have further members that aren't given here. A pair of members is compared in the methods that have both. The methods disagree on it if two put it in opposite orders, each by more than any stated margin, and it's otherwise too close to tell if one is within that margin. Signs are counted likewise. A percentage is null where the mean size is within the margin. Agreement between methods doesn't show that they're right.", "quantities": [{"quantity": "the mean energy of 2 N(surface) + 3 H₂O(g) → 3 O(surface) + 2 NH₃(g), in eV", "methods_and_checks": ["r²SCAN+rVV10, on the lowest structures that a search on learned potentials and DFT's relaxations found. A mean or a change counts from the starting surface. RPBE, rev-vdW-DF2 and HSE06 are single points on the r²SCAN+rVV10 structures and lattice, and of those only rev-vdW-DF2 has dispersion. The cell keeps the untreated lattice, so a modified layer can be strained. Energies have no zero-point, thermal or spin–orbit terms, and none is a barrier. These values haven't been checked against measurements."], "members": [{"member": "0.8 per nm², or 1/6 for each (1×1) cell of the unreconstructed face", "note": "Back bonds broken in the cell, besides those of the atoms that were exchanged: 3. Added atoms that lie beneath a neighbour: 0.", "r²SCAN+rVV10": -7.25, "RPBE": -6.52, "rev-vdW-DF2": -6.77, "HSE06": -6.98}, {"member": "1.5 per nm², or 1/3 for each (1×1) cell of the unreconstructed face", "note": "Back bonds broken in the cell, besides those of the atoms that were exchanged: 3. Added atoms that lie beneath a neighbour: 0.", "r²SCAN+rVV10": -7.39, "RPBE": -6.72, "rev-vdW-DF2": -6.96, "HSE06": -7.14}, {"member": "2.3 per nm², or 1/2 for each (1×1) cell of the unreconstructed face", "note": "Back bonds broken in the cell, besides those of the atoms that were exchanged: 3. Added atoms that lie beneath a neighbour: 0.", "r²SCAN+rVV10": -7.18, "RPBE": -6.55, "rev-vdW-DF2": -6.78, "HSE06": -6.94}, {"member": "3.0 per nm², or 2/3 for each (1×1) cell of the unreconstructed face", "note": "Back bonds broken in the cell, besides those of the atoms that were exchanged: 3. Added atoms that lie beneath a neighbour: 2. Atoms other than H, N, O, S and halogens that lie over 1.2 Å from the starting places that they best match: 1 Si (up to 1.7 Å). Its own record lists a doubt.", "r²SCAN+rVV10": -6.39, "RPBE": -5.75, "rev-vdW-DF2": -6.0, "HSE06": -6.12}, {"member": "4.5 per nm², or 1 for each (1×1) cell of the unreconstructed face", "note": "Back bonds broken in the cell, besides those of the atoms that were exchanged: 6. Added atoms that lie beneath a neighbour: 12. Atoms other than H, N, O, S and halogens that lie over 1.2 Å from the starting places that they best match: 12 Si (up to 2.1 Å). With so many moved, another matching of the atoms could give far fewer broken and new bonds. New bonds among the surface's own atoms: 12 Si–N. Its own record lists a doubt.", "r²SCAN+rVV10": -6.64, "RPBE": -5.89, "rev-vdW-DF2": -6.14, "HSE06": -6.36}, {"member": "6.0 per nm², or 4/3 for each (1×1) cell of the unreconstructed face", "note": "Back bonds broken in the cell, besides those of the atoms that were exchanged: 0. Added atoms that lie beneath a neighbour: 12. Atoms other than H, N, O, S and halogens that lie over 1.2 Å from the starting places that they best match: 9 Si (up to 2.0 Å; 2 lifted by over 1.5 Å, and at most 1.6). New bonds among the surface's own atoms: 2 Si–N. Its own record lists a doubt.", "r²SCAN+rVV10": -5.52, "RPBE": -4.73, "rev-vdW-DF2": -5.06, "HSE06": -5.18}], "agreement": {"margin": 0.03, "all methods": {"on_each_member's_sign": {"agree": 6, "disagree": 0}, "on_each_pair's_order": {"agree": 14, "disagree": 0, "too_close_to_tell": 1}}, "RPBE against r²SCAN+rVV10": {"on_each_member's_sign": {"agree": 6, "disagree": 0}, "on_each_pair's_order": {"agree": 14, "disagree": 0, "too_close_to_tell": 1}, "mean_difference": 0.702, "mean_absolute_difference_as_percent_of_the_mean_size": 10.4, "mean_absolute_difference_in_changes_between_members_as_percent_of_their_mean_size": 9.5}, "rev-vdW-DF2 against r²SCAN+rVV10": {"on_each_member's_sign": {"agree": 6, "disagree": 0}, "on_each_pair's_order": {"agree": 14, "disagree": 0, "too_close_to_tell": 1}, "mean_difference": 0.443, "mean_absolute_difference_as_percent_of_the_mean_size": 6.6, "mean_absolute_difference_in_changes_between_members_as_percent_of_their_mean_size": 6.6}, "HSE06 against r²SCAN+rVV10": {"on_each_member's_sign": {"agree": 6, "disagree": 0}, "on_each_pair's_order": {"agree": 15, "disagree": 0}, "mean_difference": 0.275, "mean_absolute_difference_as_percent_of_the_mean_size": 4.1, "mean_absolute_difference_in_changes_between_members_as_percent_of_their_mean_size": 4.7}}}, {"quantity": "the rise of the vacuum level over the slab's inside, in eV", "methods_and_checks": ["r²SCAN+rVV10, on the lowest structures that a search on learned potentials and DFT's relaxations found. A mean or a change counts from the starting surface. RPBE, rev-vdW-DF2 and HSE06 are single points on the r²SCAN+rVV10 structures and lattice, and of those only rev-vdW-DF2 has dispersion. The cell keeps the untreated lattice, so a modified layer can be strained. Energies have no zero-point, thermal or spin–orbit terms, and none is a barrier. These values haven't been checked against measurements. A rebuilt layer's shift of levels depends on the structure that its search ended in, which all the methods share. In 76 such layers a second search moved it by a mean 22% (0.24 eV) in r²SCAN+rVV10, and by up to 2 eV, with a change of sign. It moved 78 plain overlayers' shifts by a mean 4%, and seven of those by 0.05 to 0.5 eV."], "members": [{"member": "0.8 per nm², or 1/6 for each (1×1) cell of the unreconstructed face", "r²SCAN+rVV10": -0.45, "RPBE": -0.41, "rev-vdW-DF2": -0.41, "HSE06": -0.47}, {"member": "1.5 per nm², or 1/3 for each (1×1) cell of the unreconstructed face", "r²SCAN+rVV10": -0.39, "RPBE": -0.34, "rev-vdW-DF2": -0.35, "HSE06": -0.4}, {"member": "2.3 per nm², or 1/2 for each (1×1) cell of the unreconstructed face", "r²SCAN+rVV10": -0.26, "RPBE": -0.2, "rev-vdW-DF2": -0.22, "HSE06": -0.27}, {"member": "3.0 per nm², or 2/3 for each (1×1) cell of the unreconstructed face", "note": "Its own record lists a doubt.", "r²SCAN+rVV10": -0.26, "RPBE": -0.21, "rev-vdW-DF2": -0.22, "HSE06": -0.26}, {"member": "4.5 per nm², or 1 for each (1×1) cell of the unreconstructed face", "note": "Its own record lists a doubt.", "r²SCAN+rVV10": -0.83, "RPBE": -0.78, "rev-vdW-DF2": -0.77, "HSE06": -0.84}, {"member": "6.0 per nm², or 4/3 for each (1×1) cell of the unreconstructed face", "note": "Its own record lists a doubt.", "r²SCAN+rVV10": -0.6, "RPBE": -0.55, "rev-vdW-DF2": -0.56, "HSE06": -0.59}], "agreement": {"margin": 0.03, "all methods": {"on_each_member's_sign": {"agree": 6, "disagree": 0}, "on_each_pair's_order": {"agree": 14, "disagree": 0, "too_close_to_tell": 1}}, "RPBE against r²SCAN+rVV10": {"on_each_member's_sign": {"agree": 6, "disagree": 0}, "on_each_pair's_order": {"agree": 14, "disagree": 0, "too_close_to_tell": 1}, "mean_difference": 0.05, "mean_absolute_difference_as_percent_of_the_mean_size": 10.8, "mean_absolute_difference_in_changes_between_members_as_percent_of_their_mean_size": 2.5}, "rev-vdW-DF2 against r²SCAN+rVV10": {"on_each_member's_sign": {"agree": 6, "disagree": 0}, "on_each_pair's_order": {"agree": 14, "disagree": 0, "too_close_to_tell": 1}, "mean_difference": 0.0433, "mean_absolute_difference_as_percent_of_the_mean_size": 9.3, "mean_absolute_difference_in_changes_between_members_as_percent_of_their_mean_size": 2.5}, "HSE06 against r²SCAN+rVV10": {"on_each_member's_sign": {"agree": 6, "disagree": 0}, "on_each_pair's_order": {"agree": 14, "disagree": 0, "too_close_to_tell": 1}, "mean_difference": -0.00667, "mean_absolute_difference_as_percent_of_the_mean_size": 2.2, "mean_absolute_difference_in_changes_between_members_as_percent_of_their_mean_size": 4.6}}}]}